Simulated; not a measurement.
{"series": "Thermal ALD from Rh(MeCp)(chd) and NH3", "what_changes": "the film or its face", "about": "These values are gathered from the members' own records, and the series may have further members that aren't given here. A pair of members is compared in the methods that have both. The methods disagree on it if two put it in opposite orders, each by more than any stated margin, and it's otherwise too close to tell if one is within that margin. Signs are counted likewise. A percentage is null where the mean size is within the margin. Agreement between methods doesn't show that they're right.", "quantities": [{"quantity": "the lowest temperature at which the film grows, limited or not, in K", "methods_and_checks": ["Our own mean-field simulations of thermal ALD on one face of the film, every 25 °C from 50 to 650 °C, with rate constants from plane-wave DFT: rev-vdW-DF2's structures and vibrations, and each functional's single points. Doses are 10 Pa of the precursor for 2 s and 100 Pa of each co-reactant for 10 s. optB88-vdW is close kin to rev-vdW-DF2, and RPBE has no dispersion, which can give a molecule a false barrier to landing. The model has only the film's own surface and buries free carbon only where a quantity says so, so it can miss the decomposition that ends a real window. It assumes that by-products never return, so that an uphill cycle can run, that a dose of Si or B limits itself, and that just one layer of a compound film can react in a cycle, and mixes freely. It also assumes that H and a co-reactant's own species don't crowd the precursor's, though in DFT's layers they do. Many windows rest on that, so a note gives rev-vdW-DF2's value with shared crowding where it differs. Each cycle has its own list of steps, whose choice can change a carbon-bearing precursor's growth hundreds of times, and decide whether there is any. A full layer can jam, since a step's products need their whole size in it, which can give a false lack of growth. Growth can be very sensitive to those sizes: making one residue 7% smaller cut one cycle's a hundredfold, and giving fragments that differ only in H their own sizes, in place of one, moved some onsets by over 200 K, in several functionals alike. Growth counts as the film's where it's near its composition, the precursor doesn't go on depositing with its residues, and no one foreign solid stays favoured, with over one atom a nm² of its foreign elements on the face, through all the doses (in unlimited growth, the precursor's) of the last cycle, or of most of the last ones where they swing. One usually is after some dose, so a real film may be impure. Growth doesn't count as self-limited where a longer dose of the precursor, or of a co-reactant with Al or Zn, was found to raise the deposit steeply, to several layers. All four functionals put every checked deposition from a halide, a carbonyl or RuO4 too far uphill, by about half of its enthalpy's mean size, so a lack of growth, or etching, may be false even where they agree. This model missed our pass mark against published processes (70% of each outcome right, and temperatures within 50 K, better than guessing their median and 75% in order). So did an earlier version, whose cases guided its changes. It ran at its own doses, on flat faces, and is fitted to no case, but wasn't built blind to any. Growth counted, self-limited or not, at any temperature that the paper tried, unless one foreign solid stayed favoured. The figures are rev-vdW-DF2's. Its new cases are too few for a pass. Of 6 processes that grew the metal, it grew it in 3, but all of those are just old cases with one more dose. In 6 that grew an oxide or a nitride, it grew no metal, but nothing else either. For 7 precursors, its temperatures of decomposition were a mean 219 K from the published ones (42% of the absolute temperature; +162 K with its sign), or 120 K (23%; +40 K) if their carbon can become graphite, against 85 K for guessing their median. Many of the published ones are only upper bounds, and one is disputed. On the old cases, which are no test of the changes, it grew the metal in 19 of the 24 that did (RPBE in 4, and rev-vdW-DF2 in 2 if every adsorbate crowds every other), and wrongly in 3 of the 11 that didn't. It was off by 78 K (16%; +58 K) in 18 lowest reported temperatures of growth, against 47 K for guessing, and by 267 K (50%; +255 K) in 8 of decomposition, or 126 K (24%; +37 K) with graphite, against 86 K. Temperatures outside 50 to 650 °C count as those ends, and without graphite 9 of the 15 precursors didn't decompose below 650 °C. Most of the processes that grew the metal burn the ligands of Ru, Rh or Ir, and none confirms the model's growth from a chloride, or of a silicide or an aluminide. The model also missed our pass mark on published processes for Co, Cu, Ni, Pt, W and four nitrides, with no silicide or aluminide among them. They were listed beforehand, but the model was then changed after runs on closely related cycles, and a few weren't calculated. In rev-vdW-DF2 it grew the metal in 13 of 15 that did (7 if every adsorbate crowds every other, and 4 in RPBE), though two of those were only a Cu precursor's own decomposition. The count stayed at 13 until more of nitrogen's steps were added, which made it 14, but that came after these results had been seen, so the gain is no test. It grew the metal in just 2 of 12 more that had been set aside as poorer tests. It grew a conducting nitride in 2 of 10 that did, and only from 450 °C. Of 28 that gave an oxide, another nitride or nothing, it wrongly grew the conductor in 11 (4 with that crowding), and nothing in 14. With O₂ or O₃ as the only co-reactant, all 12 processes of Co, Cu, Ni and W really gave oxides, but it gave the metal in 7. It was off by a mean 122 K (23% of the absolute temperature; +89 K with its sign) in 11 lowest reported temperatures of growth, most of all on the nitrides, against 79 K for guessing their median. In 11 temperatures of decomposition, many only bounds and none on Cu or Ni, it was off by 264 K (51%; +264 K), or 135 K (26%; +84 K) with graphite, against 66 K. Those figures count as 650 °C the 2 that didn't grow below that, and the 7 that didn't decompose (1 with graphite)."], "members": [{"member": "Rh(100)", "note": "None up to 923 K in RPBE. With shared crowding, 898 K. The cycles already deposit from 723 K in r²SCAN+rVV10 (solid C) and 723 K in optB88-vdW (solid C), and only the favouring of that solid keeps this from counting. How much of it would form wasn't calculated. At 450 °C rev-vdW-DF2 favours solid C after Rh(MeCp)(chd), by 0.66 eV an atom. The model keeps such atoms on top, for another dose to remove, so a real film may be less pure, or that solid. The precursor's carbon has no sink in the model's main runs, so any that stays shuts the face, and limits the growth by assumption. A lack of deposition by the precursor alone, or a window's upper end, is therefore no sign that it's stable. In the other limit, if its carbon can also become graphite with no barrier, which may be too easy, the precursor alone first goes on depositing at 275 °C in rev-vdW-DF2. Only bare C atoms and chains become graphite, so any other fragments can jam the face, and delay that by over 100 K. Near or below the simulated amounts of N*, DFT's layers rebuild the face or react, so their saturation is unsure, and a real face may go on reacting.", "rev-vdW-DF2": 723.0, "r²SCAN+rVV10": 773.0, "optB88-vdW": 798.0}, {"member": "Rh(111)", "note": "None up to 923 K in RPBE. With shared crowding, none. The cycles already deposit from 623 K in optB88-vdW (solid C), and only the favouring of that solid keeps this from counting. How much of it would form wasn't calculated. At 400 °C rev-vdW-DF2 favours solid C after Rh(MeCp)(chd), by 0.83 eV an atom. The model keeps such atoms on top, for another dose to remove, so a real film may be less pure, or that solid. The precursor's carbon has no sink in the model's main runs, so any that stays shuts the face, and limits the growth by assumption. A lack of deposition by the precursor alone, or a window's upper end, is therefore no sign that it's stable. In the other limit, if its carbon can also become graphite with no barrier, which may be too easy, the precursor alone first goes on depositing at 375 °C in rev-vdW-DF2. Only bare C atoms and chains become graphite, so any other fragments can jam the face, and delay that by over 100 K.", "rev-vdW-DF2": 648.0, "r²SCAN+rVV10": 673.0, "optB88-vdW": 648.0}, {"member": "Rh(211)", "note": "With shared crowding, 923 K. The cycles already deposit from 323 K in rev-vdW-DF2 (solid C), 648 K in r²SCAN+rVV10 (solid C) and 323 K in optB88-vdW (solid C), and only the favouring of that solid keeps this from counting. How much of it would form wasn't calculated. At 400 °C rev-vdW-DF2 favours solid C after Rh(MeCp)(chd), by 0.81 eV an atom. The model keeps such atoms on top, for another dose to remove, so a real film may be less pure, or that solid. In the model all sites are alike, and each fragment and top has the best place that was found, so on this face every site can act as the step's edge, and the terraces have no paths of their own. As the precursor lands, a ligand already lets go of much of its hold on the metal, so its binding includes that, and its first barriers aren't those of the whole molecule. Whether a search finds such a form is partly chance, and can make similar precursors' binding differ by over 2 eV. The precursor's carbon has no sink in the model's main runs, so any that stays shuts the face, and limits the growth by assumption. A lack of deposition by the precursor alone, or a window's upper end, is therefore no sign that it's stable. In the other limit, if its carbon can also become graphite with no barrier, which may be too easy, the precursor alone first goes on depositing at 100 °C in rev-vdW-DF2. Only bare C atoms and chains become graphite, so any other fragments can jam the face, and delay that by over 100 K. Growth counts as self-limited at 100 to 125 and 325 to 600 °C in rev-vdW-DF2; 175, 300 and 475 to 550 °C in optB88-vdW, though it's unlimited at a lower temperature. Only thresholds tell the two apart, so it may still rise in step with the dose.", "rev-vdW-DF2": 648.0, "r²SCAN+rVV10": 673.0, "optB88-vdW": 748.0, "RPBE": 898.0}], "agreement": {"margin": 25.0, "all methods but RPBE": {"on_each_member's_sign": {"agree": 3, "disagree": 0}, "on_each_pair's_order": {"agree": 2, "disagree": 0, "too_close_to_tell": 1}}, "all methods": {"on_each_member's_sign": {"agree": 3, "disagree": 0}, "on_each_pair's_order": {"agree": 2, "disagree": 0, "too_close_to_tell": 1}}, "r²SCAN+rVV10 against rev-vdW-DF2": {"on_each_member's_sign": {"agree": 3, "disagree": 0}, "on_each_pair's_order": {"agree": 2, "disagree": 0, "too_close_to_tell": 1}, "mean_difference": 33.3, "mean_absolute_difference_as_percent_of_the_mean_size": 5.0, "mean_absolute_difference_in_changes_between_members_as_percent_of_their_mean_size": 33.3}, "optB88-vdW against rev-vdW-DF2": {"on_each_member's_sign": {"agree": 3, "disagree": 0}, "on_each_pair's_order": {"agree": 2, "disagree": 0, "too_close_to_tell": 1}, "mean_difference": 58.3, "mean_absolute_difference_as_percent_of_the_mean_size": 8.7, "mean_absolute_difference_in_changes_between_members_as_percent_of_their_mean_size": 133.3}}}, {"quantity": "the lowest temperature at which the precursor by itself goes on depositing its metal, or a carbide, nitride, oxide or phosphide of it, in K", "methods_and_checks": ["Our own mean-field simulations of thermal ALD on one face of the film, every 25 °C from 50 to 650 °C, with rate constants from plane-wave DFT: rev-vdW-DF2's structures and vibrations, and each functional's single points. Doses are 10 Pa of the precursor for 2 s and 100 Pa of each co-reactant for 10 s. optB88-vdW is close kin to rev-vdW-DF2, and RPBE has no dispersion, which can give a molecule a false barrier to landing. The model has only the film's own surface and buries free carbon only where a quantity says so, so it can miss the decomposition that ends a real window. It assumes that by-products never return, so that an uphill cycle can run, that a dose of Si or B limits itself, and that just one layer of a compound film can react in a cycle, and mixes freely. It also assumes that H and a co-reactant's own species don't crowd the precursor's, though in DFT's layers they do. Many windows rest on that, so a note gives rev-vdW-DF2's value with shared crowding where it differs. Each cycle has its own list of steps, whose choice can change a carbon-bearing precursor's growth hundreds of times, and decide whether there is any. A full layer can jam, since a step's products need their whole size in it, which can give a false lack of growth. Growth can be very sensitive to those sizes: making one residue 7% smaller cut one cycle's a hundredfold, and giving fragments that differ only in H their own sizes, in place of one, moved some onsets by over 200 K, in several functionals alike. Growth counts as the film's where it's near its composition, the precursor doesn't go on depositing with its residues, and no one foreign solid stays favoured, with over one atom a nm² of its foreign elements on the face, through all the doses (in unlimited growth, the precursor's) of the last cycle, or of most of the last ones where they swing. One usually is after some dose, so a real film may be impure. Growth doesn't count as self-limited where a longer dose of the precursor, or of a co-reactant with Al or Zn, was found to raise the deposit steeply, to several layers. All four functionals put every checked deposition from a halide, a carbonyl or RuO4 too far uphill, by about half of its enthalpy's mean size, so a lack of growth, or etching, may be false even where they agree. This model missed our pass mark against published processes (70% of each outcome right, and temperatures within 50 K, better than guessing their median and 75% in order). So did an earlier version, whose cases guided its changes. It ran at its own doses, on flat faces, and is fitted to no case, but wasn't built blind to any. Growth counted, self-limited or not, at any temperature that the paper tried, unless one foreign solid stayed favoured. The figures are rev-vdW-DF2's. Its new cases are too few for a pass. Of 6 processes that grew the metal, it grew it in 3, but all of those are just old cases with one more dose. In 6 that grew an oxide or a nitride, it grew no metal, but nothing else either. For 7 precursors, its temperatures of decomposition were a mean 219 K from the published ones (42% of the absolute temperature; +162 K with its sign), or 120 K (23%; +40 K) if their carbon can become graphite, against 85 K for guessing their median. Many of the published ones are only upper bounds, and one is disputed. On the old cases, which are no test of the changes, it grew the metal in 19 of the 24 that did (RPBE in 4, and rev-vdW-DF2 in 2 if every adsorbate crowds every other), and wrongly in 3 of the 11 that didn't. It was off by 78 K (16%; +58 K) in 18 lowest reported temperatures of growth, against 47 K for guessing, and by 267 K (50%; +255 K) in 8 of decomposition, or 126 K (24%; +37 K) with graphite, against 86 K. Temperatures outside 50 to 650 °C count as those ends, and without graphite 9 of the 15 precursors didn't decompose below 650 °C. Most of the processes that grew the metal burn the ligands of Ru, Rh or Ir, and none confirms the model's growth from a chloride, or of a silicide or an aluminide. The model also missed our pass mark on published processes for Co, Cu, Ni, Pt, W and four nitrides, with no silicide or aluminide among them. They were listed beforehand, but the model was then changed after runs on closely related cycles, and a few weren't calculated. In rev-vdW-DF2 it grew the metal in 13 of 15 that did (7 if every adsorbate crowds every other, and 4 in RPBE), though two of those were only a Cu precursor's own decomposition. The count stayed at 13 until more of nitrogen's steps were added, which made it 14, but that came after these results had been seen, so the gain is no test. It grew the metal in just 2 of 12 more that had been set aside as poorer tests. It grew a conducting nitride in 2 of 10 that did, and only from 450 °C. Of 28 that gave an oxide, another nitride or nothing, it wrongly grew the conductor in 11 (4 with that crowding), and nothing in 14. With O₂ or O₃ as the only co-reactant, all 12 processes of Co, Cu, Ni and W really gave oxides, but it gave the metal in 7. It was off by a mean 122 K (23% of the absolute temperature; +89 K with its sign) in 11 lowest reported temperatures of growth, most of all on the nitrides, against 79 K for guessing their median. In 11 temperatures of decomposition, many only bounds and none on Cu or Ni, it was off by 264 K (51%; +264 K), or 135 K (26%; +84 K) with graphite, against 66 K. Those figures count as 650 °C the 2 that didn't grow below that, and the 7 that didn't decompose (1 with graphite)."], "members": [{"member": "Rh(100)", "note": "No temperature can be given in rev-vdW-DF2, r²SCAN+rVV10, optB88-vdW and RPBE. The precursor's carbon has no sink in the model's main runs, so any that stays shuts the face, and limits the growth by assumption. A lack of deposition by the precursor alone, or a window's upper end, is therefore no sign that it's stable. In the other limit, if its carbon can also become graphite with no barrier, which may be too easy, the precursor alone first goes on depositing at 275 °C in rev-vdW-DF2. Only bare C atoms and chains become graphite, so any other fragments can jam the face, and delay that by over 100 K."}, {"member": "Rh(111)", "note": "No temperature can be given in rev-vdW-DF2, r²SCAN+rVV10 and RPBE. The precursor's carbon has no sink in the model's main runs, so any that stays shuts the face, and limits the growth by assumption. A lack of deposition by the precursor alone, or a window's upper end, is therefore no sign that it's stable. In the other limit, if its carbon can also become graphite with no barrier, which may be too easy, the precursor alone first goes on depositing at 375 °C in rev-vdW-DF2. Only bare C atoms and chains become graphite, so any other fragments can jam the face, and delay that by over 100 K.", "optB88-vdW": 848.0}, {"member": "Rh(211)", "note": "No temperature can be given in r²SCAN+rVV10 and RPBE. Perhaps lower in optB88-vdW. With shared crowding, 323 K. In the model all sites are alike, and each fragment and top has the best place that was found, so on this face every site can act as the step's edge, and the terraces have no paths of their own. As the precursor lands, a ligand already lets go of much of its hold on the metal, so its binding includes that, and its first barriers aren't those of the whole molecule. Whether a search finds such a form is partly chance, and can make similar precursors' binding differ by over 2 eV. The precursor's carbon has no sink in the model's main runs, so any that stays shuts the face, and limits the growth by assumption. A lack of deposition by the precursor alone, or a window's upper end, is therefore no sign that it's stable. In the other limit, if its carbon can also become graphite with no barrier, which may be too easy, the precursor alone first goes on depositing at 100 °C in rev-vdW-DF2. Only bare C atoms and chains become graphite, so any other fragments can jam the face, and delay that by over 100 K.", "rev-vdW-DF2": 448.0, "optB88-vdW": 323.0}]}, {"quantity": "the lowest temperature at which one dose of the precursor by itself leaves a C atom a nm² in broken ligands, in K", "methods_and_checks": ["Our own mean-field simulations of thermal ALD on one face of the film, every 25 °C from 50 to 650 °C, with rate constants from plane-wave DFT: rev-vdW-DF2's structures and vibrations, and each functional's single points. Doses are 10 Pa of the precursor for 2 s and 100 Pa of each co-reactant for 10 s. optB88-vdW is close kin to rev-vdW-DF2, and RPBE has no dispersion, which can give a molecule a false barrier to landing. The model has only the film's own surface and buries free carbon only where a quantity says so, so it can miss the decomposition that ends a real window. It assumes that by-products never return, so that an uphill cycle can run, that a dose of Si or B limits itself, and that just one layer of a compound film can react in a cycle, and mixes freely. It also assumes that H and a co-reactant's own species don't crowd the precursor's, though in DFT's layers they do. Many windows rest on that, so a note gives rev-vdW-DF2's value with shared crowding where it differs. Each cycle has its own list of steps, whose choice can change a carbon-bearing precursor's growth hundreds of times, and decide whether there is any. A full layer can jam, since a step's products need their whole size in it, which can give a false lack of growth. Growth can be very sensitive to those sizes: making one residue 7% smaller cut one cycle's a hundredfold, and giving fragments that differ only in H their own sizes, in place of one, moved some onsets by over 200 K, in several functionals alike. Growth counts as the film's where it's near its composition, the precursor doesn't go on depositing with its residues, and no one foreign solid stays favoured, with over one atom a nm² of its foreign elements on the face, through all the doses (in unlimited growth, the precursor's) of the last cycle, or of most of the last ones where they swing. One usually is after some dose, so a real film may be impure. Growth doesn't count as self-limited where a longer dose of the precursor, or of a co-reactant with Al or Zn, was found to raise the deposit steeply, to several layers. All four functionals put every checked deposition from a halide, a carbonyl or RuO4 too far uphill, by about half of its enthalpy's mean size, so a lack of growth, or etching, may be false even where they agree. This model missed our pass mark against published processes (70% of each outcome right, and temperatures within 50 K, better than guessing their median and 75% in order). So did an earlier version, whose cases guided its changes. It ran at its own doses, on flat faces, and is fitted to no case, but wasn't built blind to any. Growth counted, self-limited or not, at any temperature that the paper tried, unless one foreign solid stayed favoured. The figures are rev-vdW-DF2's. Its new cases are too few for a pass. Of 6 processes that grew the metal, it grew it in 3, but all of those are just old cases with one more dose. In 6 that grew an oxide or a nitride, it grew no metal, but nothing else either. For 7 precursors, its temperatures of decomposition were a mean 219 K from the published ones (42% of the absolute temperature; +162 K with its sign), or 120 K (23%; +40 K) if their carbon can become graphite, against 85 K for guessing their median. Many of the published ones are only upper bounds, and one is disputed. On the old cases, which are no test of the changes, it grew the metal in 19 of the 24 that did (RPBE in 4, and rev-vdW-DF2 in 2 if every adsorbate crowds every other), and wrongly in 3 of the 11 that didn't. It was off by 78 K (16%; +58 K) in 18 lowest reported temperatures of growth, against 47 K for guessing, and by 267 K (50%; +255 K) in 8 of decomposition, or 126 K (24%; +37 K) with graphite, against 86 K. Temperatures outside 50 to 650 °C count as those ends, and without graphite 9 of the 15 precursors didn't decompose below 650 °C. Most of the processes that grew the metal burn the ligands of Ru, Rh or Ir, and none confirms the model's growth from a chloride, or of a silicide or an aluminide. The model also missed our pass mark on published processes for Co, Cu, Ni, Pt, W and four nitrides, with no silicide or aluminide among them. They were listed beforehand, but the model was then changed after runs on closely related cycles, and a few weren't calculated. In rev-vdW-DF2 it grew the metal in 13 of 15 that did (7 if every adsorbate crowds every other, and 4 in RPBE), though two of those were only a Cu precursor's own decomposition. The count stayed at 13 until more of nitrogen's steps were added, which made it 14, but that came after these results had been seen, so the gain is no test. It grew the metal in just 2 of 12 more that had been set aside as poorer tests. It grew a conducting nitride in 2 of 10 that did, and only from 450 °C. Of 28 that gave an oxide, another nitride or nothing, it wrongly grew the conductor in 11 (4 with that crowding), and nothing in 14. With O₂ or O₃ as the only co-reactant, all 12 processes of Co, Cu, Ni and W really gave oxides, but it gave the metal in 7. It was off by a mean 122 K (23% of the absolute temperature; +89 K with its sign) in 11 lowest reported temperatures of growth, most of all on the nitrides, against 79 K for guessing their median. In 11 temperatures of decomposition, many only bounds and none on Cu or Ni, it was off by 264 K (51%; +264 K), or 135 K (26%; +84 K) with graphite, against 66 K. Those figures count as 650 °C the 2 that didn't grow below that, and the 7 that didn't decompose (1 with graphite)."], "members": [{"member": "Rh(100)", "note": "None up to 923 K in RPBE. Perhaps lower in rev-vdW-DF2, r²SCAN+rVV10 and optB88-vdW. The precursor's carbon has no sink in the model's main runs, so any that stays shuts the face, and limits the growth by assumption. A lack of deposition by the precursor alone, or a window's upper end, is therefore no sign that it's stable. In the other limit, if its carbon can also become graphite with no barrier, which may be too easy, the precursor alone first goes on depositing at 275 °C in rev-vdW-DF2. Only bare C atoms and chains become graphite, so any other fragments can jam the face, and delay that by over 100 K.", "rev-vdW-DF2": 323.0, "r²SCAN+rVV10": 323.0, "optB88-vdW": 323.0}, {"member": "Rh(111)", "note": "None up to 923 K in RPBE. Perhaps lower in rev-vdW-DF2, r²SCAN+rVV10 and optB88-vdW. The precursor's carbon has no sink in the model's main runs, so any that stays shuts the face, and limits the growth by assumption. A lack of deposition by the precursor alone, or a window's upper end, is therefore no sign that it's stable. In the other limit, if its carbon can also become graphite with no barrier, which may be too easy, the precursor alone first goes on depositing at 375 °C in rev-vdW-DF2. Only bare C atoms and chains become graphite, so any other fragments can jam the face, and delay that by over 100 K.", "rev-vdW-DF2": 323.0, "r²SCAN+rVV10": 323.0, "optB88-vdW": 323.0}, {"member": "Rh(211)", "note": "Perhaps lower in rev-vdW-DF2, r²SCAN+rVV10, optB88-vdW and RPBE. In the model all sites are alike, and each fragment and top has the best place that was found, so on this face every site can act as the step's edge, and the terraces have no paths of their own. As the precursor lands, a ligand already lets go of much of its hold on the metal, so its binding includes that, and its first barriers aren't those of the whole molecule. Whether a search finds such a form is partly chance, and can make similar precursors' binding differ by over 2 eV. The precursor's carbon has no sink in the model's main runs, so any that stays shuts the face, and limits the growth by assumption. A lack of deposition by the precursor alone, or a window's upper end, is therefore no sign that it's stable. In the other limit, if its carbon can also become graphite with no barrier, which may be too easy, the precursor alone first goes on depositing at 100 °C in rev-vdW-DF2. Only bare C atoms and chains become graphite, so any other fragments can jam the face, and delay that by over 100 K.", "rev-vdW-DF2": 323.0, "r²SCAN+rVV10": 323.0, "optB88-vdW": 323.0, "RPBE": 323.0}], "agreement": {"margin": 25.0, "all methods but RPBE": {"on_each_member's_sign": {"agree": 3, "disagree": 0}, "on_each_pair's_order": {"agree": 0, "disagree": 0, "too_close_to_tell": 3}}, "all methods": {"on_each_member's_sign": {"agree": 3, "disagree": 0}, "on_each_pair's_order": {"agree": 0, "disagree": 0, "too_close_to_tell": 3}}, "r²SCAN+rVV10 against rev-vdW-DF2": {"on_each_member's_sign": {"agree": 3, "disagree": 0}, "on_each_pair's_order": {"agree": 0, "disagree": 0, "too_close_to_tell": 3}, "mean_difference": 0.0, "mean_absolute_difference_as_percent_of_the_mean_size": 0.0, "mean_absolute_difference_in_changes_between_members_as_percent_of_their_mean_size": null}, "optB88-vdW against rev-vdW-DF2": {"on_each_member's_sign": {"agree": 3, "disagree": 0}, "on_each_pair's_order": {"agree": 0, "disagree": 0, "too_close_to_tell": 3}, "mean_difference": 0.0, "mean_absolute_difference_as_percent_of_the_mean_size": 0.0, "mean_absolute_difference_in_changes_between_members_as_percent_of_their_mean_size": null}}}, {"quantity": "the lowest temperature at which the precursor by itself goes on depositing if its carbon can also become graphite with no barrier, in K", "methods_and_checks": ["Our own mean-field simulations of thermal ALD on one face of the film, every 25 °C from 50 to 650 °C, with rate constants from plane-wave DFT: rev-vdW-DF2's structures and vibrations, and each functional's single points. Doses are 10 Pa of the precursor for 2 s and 100 Pa of each co-reactant for 10 s. optB88-vdW is close kin to rev-vdW-DF2, and RPBE has no dispersion, which can give a molecule a false barrier to landing. The model has only the film's own surface and buries free carbon only where a quantity says so, so it can miss the decomposition that ends a real window. It assumes that by-products never return, so that an uphill cycle can run, that a dose of Si or B limits itself, and that just one layer of a compound film can react in a cycle, and mixes freely. It also assumes that H and a co-reactant's own species don't crowd the precursor's, though in DFT's layers they do. Many windows rest on that, so a note gives rev-vdW-DF2's value with shared crowding where it differs. Each cycle has its own list of steps, whose choice can change a carbon-bearing precursor's growth hundreds of times, and decide whether there is any. A full layer can jam, since a step's products need their whole size in it, which can give a false lack of growth. Growth can be very sensitive to those sizes: making one residue 7% smaller cut one cycle's a hundredfold, and giving fragments that differ only in H their own sizes, in place of one, moved some onsets by over 200 K, in several functionals alike. Growth counts as the film's where it's near its composition, the precursor doesn't go on depositing with its residues, and no one foreign solid stays favoured, with over one atom a nm² of its foreign elements on the face, through all the doses (in unlimited growth, the precursor's) of the last cycle, or of most of the last ones where they swing. One usually is after some dose, so a real film may be impure. Growth doesn't count as self-limited where a longer dose of the precursor, or of a co-reactant with Al or Zn, was found to raise the deposit steeply, to several layers. All four functionals put every checked deposition from a halide, a carbonyl or RuO4 too far uphill, by about half of its enthalpy's mean size, so a lack of growth, or etching, may be false even where they agree. This model missed our pass mark against published processes (70% of each outcome right, and temperatures within 50 K, better than guessing their median and 75% in order). So did an earlier version, whose cases guided its changes. It ran at its own doses, on flat faces, and is fitted to no case, but wasn't built blind to any. Growth counted, self-limited or not, at any temperature that the paper tried, unless one foreign solid stayed favoured. The figures are rev-vdW-DF2's. Its new cases are too few for a pass. Of 6 processes that grew the metal, it grew it in 3, but all of those are just old cases with one more dose. In 6 that grew an oxide or a nitride, it grew no metal, but nothing else either. For 7 precursors, its temperatures of decomposition were a mean 219 K from the published ones (42% of the absolute temperature; +162 K with its sign), or 120 K (23%; +40 K) if their carbon can become graphite, against 85 K for guessing their median. Many of the published ones are only upper bounds, and one is disputed. On the old cases, which are no test of the changes, it grew the metal in 19 of the 24 that did (RPBE in 4, and rev-vdW-DF2 in 2 if every adsorbate crowds every other), and wrongly in 3 of the 11 that didn't. It was off by 78 K (16%; +58 K) in 18 lowest reported temperatures of growth, against 47 K for guessing, and by 267 K (50%; +255 K) in 8 of decomposition, or 126 K (24%; +37 K) with graphite, against 86 K. Temperatures outside 50 to 650 °C count as those ends, and without graphite 9 of the 15 precursors didn't decompose below 650 °C. Most of the processes that grew the metal burn the ligands of Ru, Rh or Ir, and none confirms the model's growth from a chloride, or of a silicide or an aluminide. The model also missed our pass mark on published processes for Co, Cu, Ni, Pt, W and four nitrides, with no silicide or aluminide among them. They were listed beforehand, but the model was then changed after runs on closely related cycles, and a few weren't calculated. In rev-vdW-DF2 it grew the metal in 13 of 15 that did (7 if every adsorbate crowds every other, and 4 in RPBE), though two of those were only a Cu precursor's own decomposition. The count stayed at 13 until more of nitrogen's steps were added, which made it 14, but that came after these results had been seen, so the gain is no test. It grew the metal in just 2 of 12 more that had been set aside as poorer tests. It grew a conducting nitride in 2 of 10 that did, and only from 450 °C. Of 28 that gave an oxide, another nitride or nothing, it wrongly grew the conductor in 11 (4 with that crowding), and nothing in 14. With O₂ or O₃ as the only co-reactant, all 12 processes of Co, Cu, Ni and W really gave oxides, but it gave the metal in 7. It was off by a mean 122 K (23% of the absolute temperature; +89 K with its sign) in 11 lowest reported temperatures of growth, most of all on the nitrides, against 79 K for guessing their median. In 11 temperatures of decomposition, many only bounds and none on Cu or Ni, it was off by 264 K (51%; +264 K), or 135 K (26%; +84 K) with graphite, against 66 K. Those figures count as 650 °C the 2 that didn't grow below that, and the 7 that didn't decompose (1 with graphite)."], "members": [{"member": "Rh(100)", "note": "No temperature can be given in RPBE. The precursor's carbon has no sink in the model's main runs, so any that stays shuts the face, and limits the growth by assumption. A lack of deposition by the precursor alone, or a window's upper end, is therefore no sign that it's stable. In the other limit, if its carbon can also become graphite with no barrier, which may be too easy, the precursor alone first goes on depositing at 275 °C in rev-vdW-DF2. Only bare C atoms and chains become graphite, so any other fragments can jam the face, and delay that by over 100 K.", "rev-vdW-DF2": 548.0, "r²SCAN+rVV10": 573.0, "optB88-vdW": 548.0}, {"member": "Rh(111)", "note": "No temperature can be given in RPBE. The precursor's carbon has no sink in the model's main runs, so any that stays shuts the face, and limits the growth by assumption. A lack of deposition by the precursor alone, or a window's upper end, is therefore no sign that it's stable. In the other limit, if its carbon can also become graphite with no barrier, which may be too easy, the precursor alone first goes on depositing at 375 °C in rev-vdW-DF2. Only bare C atoms and chains become graphite, so any other fragments can jam the face, and delay that by over 100 K.", "rev-vdW-DF2": 648.0, "r²SCAN+rVV10": 673.0, "optB88-vdW": 648.0}, {"member": "Rh(211)", "note": "No temperature can be given in RPBE. Perhaps lower in optB88-vdW. With shared crowding, 323 K. In the model all sites are alike, and each fragment and top has the best place that was found, so on this face every site can act as the step's edge, and the terraces have no paths of their own. As the precursor lands, a ligand already lets go of much of its hold on the metal, so its binding includes that, and its first barriers aren't those of the whole molecule. Whether a search finds such a form is partly chance, and can make similar precursors' binding differ by over 2 eV. The precursor's carbon has no sink in the model's main runs, so any that stays shuts the face, and limits the growth by assumption. A lack of deposition by the precursor alone, or a window's upper end, is therefore no sign that it's stable. In the other limit, if its carbon can also become graphite with no barrier, which may be too easy, the precursor alone first goes on depositing at 100 °C in rev-vdW-DF2. Only bare C atoms and chains become graphite, so any other fragments can jam the face, and delay that by over 100 K.", "rev-vdW-DF2": 373.0, "r²SCAN+rVV10": 548.0, "optB88-vdW": 323.0}], "agreement": {"margin": 25.0, "all methods": {"on_each_member's_sign": {"agree": 3, "disagree": 0}, "on_each_pair's_order": {"agree": 2, "disagree": 0, "too_close_to_tell": 1}}, "r²SCAN+rVV10 against rev-vdW-DF2": {"on_each_member's_sign": {"agree": 3, "disagree": 0}, "on_each_pair's_order": {"agree": 2, "disagree": 0, "too_close_to_tell": 1}, "mean_difference": 75.0, "mean_absolute_difference_as_percent_of_the_mean_size": 14.3, "mean_absolute_difference_in_changes_between_members_as_percent_of_their_mean_size": 54.5}, "optB88-vdW against rev-vdW-DF2": {"on_each_member's_sign": {"agree": 3, "disagree": 0}, "on_each_pair's_order": {"agree": 3, "disagree": 0}, "mean_difference": -16.7, "mean_absolute_difference_as_percent_of_the_mean_size": 3.2, "mean_absolute_difference_in_changes_between_members_as_percent_of_their_mean_size": 18.2}}}, {"quantity": "the width of the film's window of self-limited growth up to 400 °C, in K (25 for each temperature in it)", "methods_and_checks": ["Our own mean-field simulations of thermal ALD on one face of the film, every 25 °C from 50 to 650 °C, with rate constants from plane-wave DFT: rev-vdW-DF2's structures and vibrations, and each functional's single points. Doses are 10 Pa of the precursor for 2 s and 100 Pa of each co-reactant for 10 s. optB88-vdW is close kin to rev-vdW-DF2, and RPBE has no dispersion, which can give a molecule a false barrier to landing. The model has only the film's own surface and buries free carbon only where a quantity says so, so it can miss the decomposition that ends a real window. It assumes that by-products never return, so that an uphill cycle can run, that a dose of Si or B limits itself, and that just one layer of a compound film can react in a cycle, and mixes freely. It also assumes that H and a co-reactant's own species don't crowd the precursor's, though in DFT's layers they do. Many windows rest on that, so a note gives rev-vdW-DF2's value with shared crowding where it differs. Each cycle has its own list of steps, whose choice can change a carbon-bearing precursor's growth hundreds of times, and decide whether there is any. A full layer can jam, since a step's products need their whole size in it, which can give a false lack of growth. Growth can be very sensitive to those sizes: making one residue 7% smaller cut one cycle's a hundredfold, and giving fragments that differ only in H their own sizes, in place of one, moved some onsets by over 200 K, in several functionals alike. Growth counts as the film's where it's near its composition, the precursor doesn't go on depositing with its residues, and no one foreign solid stays favoured, with over one atom a nm² of its foreign elements on the face, through all the doses (in unlimited growth, the precursor's) of the last cycle, or of most of the last ones where they swing. One usually is after some dose, so a real film may be impure. Growth doesn't count as self-limited where a longer dose of the precursor, or of a co-reactant with Al or Zn, was found to raise the deposit steeply, to several layers. All four functionals put every checked deposition from a halide, a carbonyl or RuO4 too far uphill, by about half of its enthalpy's mean size, so a lack of growth, or etching, may be false even where they agree. This model missed our pass mark against published processes (70% of each outcome right, and temperatures within 50 K, better than guessing their median and 75% in order). So did an earlier version, whose cases guided its changes. It ran at its own doses, on flat faces, and is fitted to no case, but wasn't built blind to any. Growth counted, self-limited or not, at any temperature that the paper tried, unless one foreign solid stayed favoured. The figures are rev-vdW-DF2's. Its new cases are too few for a pass. Of 6 processes that grew the metal, it grew it in 3, but all of those are just old cases with one more dose. In 6 that grew an oxide or a nitride, it grew no metal, but nothing else either. For 7 precursors, its temperatures of decomposition were a mean 219 K from the published ones (42% of the absolute temperature; +162 K with its sign), or 120 K (23%; +40 K) if their carbon can become graphite, against 85 K for guessing their median. Many of the published ones are only upper bounds, and one is disputed. On the old cases, which are no test of the changes, it grew the metal in 19 of the 24 that did (RPBE in 4, and rev-vdW-DF2 in 2 if every adsorbate crowds every other), and wrongly in 3 of the 11 that didn't. It was off by 78 K (16%; +58 K) in 18 lowest reported temperatures of growth, against 47 K for guessing, and by 267 K (50%; +255 K) in 8 of decomposition, or 126 K (24%; +37 K) with graphite, against 86 K. Temperatures outside 50 to 650 °C count as those ends, and without graphite 9 of the 15 precursors didn't decompose below 650 °C. Most of the processes that grew the metal burn the ligands of Ru, Rh or Ir, and none confirms the model's growth from a chloride, or of a silicide or an aluminide. The model also missed our pass mark on published processes for Co, Cu, Ni, Pt, W and four nitrides, with no silicide or aluminide among them. They were listed beforehand, but the model was then changed after runs on closely related cycles, and a few weren't calculated. In rev-vdW-DF2 it grew the metal in 13 of 15 that did (7 if every adsorbate crowds every other, and 4 in RPBE), though two of those were only a Cu precursor's own decomposition. The count stayed at 13 until more of nitrogen's steps were added, which made it 14, but that came after these results had been seen, so the gain is no test. It grew the metal in just 2 of 12 more that had been set aside as poorer tests. It grew a conducting nitride in 2 of 10 that did, and only from 450 °C. Of 28 that gave an oxide, another nitride or nothing, it wrongly grew the conductor in 11 (4 with that crowding), and nothing in 14. With O₂ or O₃ as the only co-reactant, all 12 processes of Co, Cu, Ni and W really gave oxides, but it gave the metal in 7. It was off by a mean 122 K (23% of the absolute temperature; +89 K with its sign) in 11 lowest reported temperatures of growth, most of all on the nitrides, against 79 K for guessing their median. In 11 temperatures of decomposition, many only bounds and none on Cu or Ni, it was off by 264 K (51%; +264 K), or 135 K (26%; +84 K) with graphite, against 66 K. Those figures count as 650 °C the 2 that didn't grow below that, and the 7 that didn't decompose (1 with graphite)."], "members": [{"member": "Rh(100)", "note": "The precursor's carbon has no sink in the model's main runs, so any that stays shuts the face, and limits the growth by assumption. A lack of deposition by the precursor alone, or a window's upper end, is therefore no sign that it's stable. In the other limit, if its carbon can also become graphite with no barrier, which may be too easy, the precursor alone first goes on depositing at 275 °C in rev-vdW-DF2. Only bare C atoms and chains become graphite, so any other fragments can jam the face, and delay that by over 100 K. Near or below the simulated amounts of N*, DFT's layers rebuild the face or react, so their saturation is unsure, and a real face may go on reacting.", "rev-vdW-DF2": 0.0, "r²SCAN+rVV10": 0.0, "optB88-vdW": 0.0, "RPBE": 0.0}, {"member": "Rh(111)", "note": "With shared crowding, 0 K. The precursor's own deposition leaves 0 K of rev-vdW-DF2's window if its carbon can also become graphite with no barrier. At 400 °C rev-vdW-DF2 favours solid C after Rh(MeCp)(chd), by 0.83 eV an atom. The model keeps such atoms on top, for another dose to remove, so a real film may be less pure, or that solid. The precursor's carbon has no sink in the model's main runs, so any that stays shuts the face, and limits the growth by assumption. A lack of deposition by the precursor alone, or a window's upper end, is therefore no sign that it's stable. In the other limit, if its carbon can also become graphite with no barrier, which may be too easy, the precursor alone first goes on depositing at 375 °C in rev-vdW-DF2. Only bare C atoms and chains become graphite, so any other fragments can jam the face, and delay that by over 100 K.", "rev-vdW-DF2": 50.0, "r²SCAN+rVV10": 25.0, "optB88-vdW": 50.0, "RPBE": 0.0}, {"member": "Rh(211)", "note": "With shared crowding, 0 K. The precursor's own deposition leaves 0 K of rev-vdW-DF2's window if its carbon can also become graphite with no barrier. At 400 °C rev-vdW-DF2 favours solid C after Rh(MeCp)(chd), by 0.81 eV an atom. The model keeps such atoms on top, for another dose to remove, so a real film may be less pure, or that solid. In the model all sites are alike, and each fragment and top has the best place that was found, so on this face every site can act as the step's edge, and the terraces have no paths of their own. As the precursor lands, a ligand already lets go of much of its hold on the metal, so its binding includes that, and its first barriers aren't those of the whole molecule. Whether a search finds such a form is partly chance, and can make similar precursors' binding differ by over 2 eV. The precursor's carbon has no sink in the model's main runs, so any that stays shuts the face, and limits the growth by assumption. A lack of deposition by the precursor alone, or a window's upper end, is therefore no sign that it's stable. In the other limit, if its carbon can also become graphite with no barrier, which may be too easy, the precursor alone first goes on depositing at 100 °C in rev-vdW-DF2. Only bare C atoms and chains become graphite, so any other fragments can jam the face, and delay that by over 100 K. Growth counts as self-limited at 100 to 125 and 325 to 600 °C in rev-vdW-DF2; 175, 300 and 475 to 550 °C in optB88-vdW, though it's unlimited at a lower temperature. Only thresholds tell the two apart, so it may still rise in step with the dose.", "rev-vdW-DF2": 50.0, "r²SCAN+rVV10": 25.0, "optB88-vdW": 0.0, "RPBE": 0.0}], "agreement": {"margin": 25.0, "all methods but RPBE": {"on_each_member's_sign": {"agree": 0, "disagree": 0, "too_close_to_tell": 3}, "on_each_pair's_order": {"agree": 0, "disagree": 0, "too_close_to_tell": 3}}, "all methods": {"on_each_member's_sign": {"agree": 0, "disagree": 0, "too_close_to_tell": 3}, "on_each_pair's_order": {"agree": 0, "disagree": 0, "too_close_to_tell": 3}}, "r²SCAN+rVV10 against rev-vdW-DF2": {"on_each_member's_sign": {"agree": 0, "disagree": 0, "too_close_to_tell": 3}, "on_each_pair's_order": {"agree": 0, "disagree": 0, "too_close_to_tell": 3}, "mean_difference": -16.7, "mean_absolute_difference_as_percent_of_the_mean_size": 50.0, "mean_absolute_difference_in_changes_between_members_as_percent_of_their_mean_size": 50.0}, "optB88-vdW against rev-vdW-DF2": {"on_each_member's_sign": {"agree": 1, "disagree": 0, "too_close_to_tell": 2}, "on_each_pair's_order": {"agree": 1, "disagree": 0, "too_close_to_tell": 2}, "mean_difference": -16.7, "mean_absolute_difference_as_percent_of_the_mean_size": 50.0, "mean_absolute_difference_in_changes_between_members_as_percent_of_their_mean_size": 100.0}, "RPBE against rev-vdW-DF2": {"on_each_member's_sign": {"agree": 0, "disagree": 0, "too_close_to_tell": 3}, "on_each_pair's_order": {"agree": 0, "disagree": 0, "too_close_to_tell": 3}, "mean_difference": -33.3, "mean_absolute_difference_as_percent_of_the_mean_size": 100.0, "mean_absolute_difference_in_changes_between_members_as_percent_of_their_mean_size": 100.0}}}]}